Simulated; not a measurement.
{"formula": "Cs6AlAs3", "space_group": "P2_1/m", "property": "Bader charges", "method": {"name": "r²SCAN+rVV10, with Bader's analysis of the density", "program": "our DFT code", "known_error": "In our tests on over 100 crystals, our DFT code's and VASP's mean charges of an element differed by 0.01 e in the median, and by about 0.3 e at most, in perchlorates, where our DFT code's match a calculation with all the electrons."}, "notes": ["A Bader charge is not an oxidation state: in a salt it's usually smaller, and in an alloy it also counts how the atoms share the space.", "Our own script averages the atoms' charges, and gives any maximum of the density on a bond between two like atoms of a non-metal or metalloid to those atoms.", "The remaining notes are on the crystal's structure and ground state.", "The gap in r²SCAN+rVV10 is typically 20 to 30% too narrow, by our tests."], "values": {"mean_charges_e": {"Cs": 0.67, "Al": 1.72, "As": -1.9}, "mean_basin_volumes_Å3": {"Cs": 36.9, "Al": 12.1, "As": 47.2}}, "structure": {"cell": {"a": 10.245, "b": 6.253, "c": 11.94, "beta": 101.23}, "sites": [["Cs", "2e", 0.042, 0.25, 0.077], ["Cs", "2e", 0.0549, 0.25, 0.4491], ["Cs", "2e", 0.3696, 0.25, 0.983], ["Cs", "2e", 0.3864, 0.25, 0.3238], ["Cs", "2e", 0.4009, 0.25, 0.6356], ["Cs", "2e", 0.7476, 0.25, 0.2183], ["Al", "2e", 0.8272, 0.25, 0.7222], ["As", "2e", 0.0682, 0.25, 0.7677], ["As", "2e", 0.695, 0.25, 0.8743], ["As", "2e", 0.7144, 0.25, 0.5235]], "relaxed_in": "r²SCAN+rVV10", "starting_structure": "a guess, made by putting other elements into another crystal's structure, and relaxing or resizing it with learned potentials"}, "ground_state": {"method": "r²SCAN+rVV10", "program": "our DFT code", "energy_above_hull_meV_per_atom": 0, "magnetic_order": "none"}, "run_times": {"this_property": ["Our DFT code, r²SCAN+rVV10 single point with Bader charges (20 atoms, 54 k-points): 32 s on 16 vCPUs (Intel Xeon)."]}}